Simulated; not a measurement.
{"formula": "SrAl2C2", "space_group": "P-3m1", "property": "effective masses", "method": {"name": "r²SCAN without spin–orbit coupling or phonons, as the bare bands' conductivity masses, averaged over each edge's carriers at 300 K", "program": "The DFT code and BoltzTraP2 26.3.1", "known_error": "In our tests against HSE06 with spin–orbit coupling, r²SCAN's mean masses were 8% off for the electrons of 12 semiconductors and 13% off for the holes of nine, which were mostly too light."}, "notes": ["A carrier's mass is the harmonic mean over directions.", "The distance to the next band is the least at one k-point, among the states within 0.1 eV of the edge.", "Spin–orbit coupling splits a degenerate valence top, and can make the holes' density-of-states mass lighter."], "structure": {"cell": {"a": 3.519, "c": 6.584}, "sites": [["Sr", "1a", 0, 0, 0], ["Al", "2d", "1/3", "2/3", 0.3732], ["C", "2d", "1/3", "2/3", 0.6987]], "relaxed_in": "r²SCAN", "starting_structure": "a guess, made by putting other elements into another crystal's structure, and relaxing or resizing it with learned potentials"}, "values": {"electron_mass_mₑ": 0.38, "electron_masses_by_direction_mₑ": {"in the ab plane": 0.29, "along c": 0.99}, "electron_density_of_states_mass_mₑ": 1.1, "effective_density_of_conduction_states_at_300_K_per_cm3": 2.8e+19, "conduction_bottom_at": "M", "distance_to_the_next_conduction_band_eV": 3.04, "hole_mass_mₑ": 0.8, "hole_masses_by_direction_mₑ": {"in the ab plane": 0.66, "along c": 1.4}, "hole_density_of_states_mass_mₑ": 1.8, "effective_density_of_valence_states_at_300_K_per_cm3": 5.9e+19, "valence_top_at": "Γ", "distance_to_the_next_valence_band_eV": 0.0}, "ground_state": {"method": "r²SCAN", "program": "dft", "energy_above_hull_meV_per_atom": 0, "magnetic_order": "none"}, "notes_on_the_results": {"notes": ["Two bands meet at the valence top.", "The remaining notes are on the crystal's structure and ground state.", "At its size, the gap in r²SCAN is typically 20 to 40% too narrow, by our tests, and can be under half the real one."]}, "run_times": {"this_property": ["r²SCAN single point with band energies, 6 runs (5 atoms, 375 k-points): from 3 s (bands at 1 k-point) to 7 s (bands at 295 k-points) on 4 vCPUs (AMD EPYC), summing to 33 s.", "BoltzTraP2, band interpolation and Boltzmann transport (5 atoms, 4 bands, 610 irreducible k-points): 12 s on 4 vCPUs (Intel Xeon).", "Together these used 3.0 vCPU-minutes."]}}